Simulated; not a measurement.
{"series": "Adsorption of substituted benzenes on amorphous SiO₂ with 2.1 OSiMe₃ and 2.1 OH per nm²", "what_changes": "the substituent", "about": "These values are gathered from the members' own records, and the series may have further members that aren't given here. A pair of members is compared in the methods that have both. The methods disagree on it if two put it in opposite orders, each by more than any stated margin, and it's otherwise too close to tell if one is within that margin. Signs are counted likewise. A percentage is null where the mean size is within the margin. Agreement between methods doesn't show that they're right.", "quantities": [{"quantity": "adsorption energy, in eV", "methods_and_checks": ["Plane-wave PAW DFT, with one adsorbate in a periodic slab's cell. A learned potential proposed the poses, r²SCAN+rVV10 relaxed the best, and the other functionals took its lowest structure, which they relaxed again on metals and left as it was elsewhere, so another form may be lower in them. Each value is for the lowest structure found in which the adsorbate stays whole, counted from the clean slab and the free adsorbate, and is negative for binding. A member that reacted in every start, or in effect in its lowest structure, is missing. Reactions weren't searched for and no barrier was calculated, so a member with no remark on a lower product may be only metastable too. Members can also differ in their cell, as each one's coverage shows, and unlike surfaces in their slab's thickness and in how fully they're ended."], "members": [{"member": "C6H6", "note": "0.7 per nm²; no bond to the surface, reaching below the outermost atoms; counted from a metastable form of the clean slab; its class is unchecked against measurements", "r²SCAN+rVV10": -0.45, "rev-vdW-DF2": -0.39, "RPBE-D3": -0.43, "HSE06-D3": -0.53, "ωB97M-V": -0.49}, {"member": "aniline", "note": "0.7 per nm²; hydrogen-bonded, reaching below the outermost atoms; counted from a metastable form of the clean slab; its class is unchecked against measurements; its own record has a doubt", "r²SCAN+rVV10": -0.82, "rev-vdW-DF2": -0.72, "RPBE-D3": -0.78, "HSE06-D3": -0.82, "ωB97M-V": -0.88}, {"member": "PhSH", "note": "0.7 per nm²; hydrogen-bonded, reaching below the outermost atoms; counted from another form of the clean slab, 0.07 eV below its first in r²SCAN+rVV10; its class is unchecked against measurements", "r²SCAN+rVV10": -0.62, "rev-vdW-DF2": -0.58, "RPBE-D3": -0.56, "HSE06-D3": -0.73, "ωB97M-V": -0.66}, {"member": "benzaldehyde", "note": "0.7 per nm²; hydrogen-bonded, reaching below the outermost atoms; counted from a metastable form of the clean slab; the search also met a lower product of a reaction, at -1.85 eV in r²SCAN+rVV10; its class is unchecked against measurements", "r²SCAN+rVV10": -0.77, "rev-vdW-DF2": -0.63, "RPBE-D3": -0.69, "HSE06-D3": -0.75, "ωB97M-V": -0.82}], "agreement": {"margin": 0.05, "all methods": {"on_each_member's_sign": {"agree": 4, "disagree": 0}, "on_each_pair's_order": {"agree": 4, "disagree": 0, "too_close_to_tell": 2}}, "rev-vdW-DF2 against r²SCAN+rVV10": {"on_each_member's_sign": {"agree": 4, "disagree": 0}, "on_each_pair's_order": {"agree": 4, "disagree": 0, "too_close_to_tell": 2}, "mean_difference": 0.085, "mean_absolute_difference_as_percent_of_the_mean_size": 12.8, "mean_absolute_difference_in_changes_between_members_as_percent_of_their_mean_size": 27.0}, "RPBE-D3 against r²SCAN+rVV10": {"on_each_member's_sign": {"agree": 4, "disagree": 0}, "on_each_pair's_order": {"agree": 5, "disagree": 0, "too_close_to_tell": 1}, "mean_difference": 0.05, "mean_absolute_difference_as_percent_of_the_mean_size": 7.5, "mean_absolute_difference_in_changes_between_members_as_percent_of_their_mean_size": 15.9}, "HSE06-D3 against r²SCAN+rVV10": {"on_each_member's_sign": {"agree": 4, "disagree": 0}, "on_each_pair's_order": {"agree": 4, "disagree": 0, "too_close_to_tell": 2}, "mean_difference": -0.0425, "mean_absolute_difference_as_percent_of_the_mean_size": 7.9, "mean_absolute_difference_in_changes_between_members_as_percent_of_their_mean_size": 37.3}, "ωB97M-V against r²SCAN+rVV10": {"on_each_member's_sign": {"agree": 4, "disagree": 0}, "on_each_pair's_order": {"agree": 5, "disagree": 0, "too_close_to_tell": 1}, "mean_difference": -0.0475, "mean_absolute_difference_as_percent_of_the_mean_size": 7.1, "mean_absolute_difference_in_changes_between_members_as_percent_of_their_mean_size": 5.6}}}]}